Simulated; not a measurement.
{"formula": "VPd5Pt6", "space_group": "Cmmm", "property": "orbital make-up of the electronic states", "method": {"name": "r²SCAN, with Löwdin's projections of the states", "program": "our DFT code", "known_error": "In our tests on 61 crystals, our DFT code and VASP agreed within 0.05 eV on a centre and 1 point on a share nine times in ten, but another choice of orbitals often changes a share by 10 to 60% of itself, and typically moves a centre by 0.1 eV, or by 0.3 for an early metal's d and 0.7 for a metal's p."}, "notes": ["Our DFT code projects the states on free atoms' orbitals, made orthogonal by Löwdin's method, and our own script averages over energy, so counts and shares are approximate.", "A shell's centre is the mean energy of the middle 80% of its filled states, over all its element's atoms, and its marks are the means around their 10% and 90% points. Its count includes its share of the bonds, so a formally empty shell has one too.", "Energies are from the Fermi level, and states are counted down to −12 eV, or −17 for V 3d. A shell may have gaps between its marks, so its centre is a mean and needn't be a level. Weight in a distant band can pull a mark far out, and the centre too.", "Densities of states are of both spins, and are converged to about 5%, except beside narrow peaks and in dips. Those at the Fermi level are averaged over about 0.1 eV, so beside a steep edge they take in its tail.", "The rest of the states lies in shells that aren't named, such as most elements' outer s, or in no orbital, as between the atoms. Most metals' empty p shells aren't projected on, so their neighbours' counts and shares take in part of that weight.", "These states are calculated without spin–orbit coupling, which would split Pt 5d."], "values": {"filled_shells": {"V 3d": {"electrons_per_atom": 3.7, "centre_eV": -2.64, "lower_mark_eV": -5.6, "upper_mark_eV": -0.6}, "Pd 4d": {"electrons_per_atom": 9.2, "centre_eV": -2.92, "lower_mark_eV": -5.5, "upper_mark_eV": -0.7}, "Pt 5d": {"electrons_per_atom": 8.9, "centre_eV": -3.39, "lower_mark_eV": -5.7, "upper_mark_eV": -0.8}}, "states_at_the_fermi_level_per_eV_per_atom": 1.13, "mean_states_per_eV_per_atom_in_ranges_from_the_fermi_level": {"−1.5 to 0 eV": 1.31, "−0.3 to 0 eV": 1.29, "0 to 0.3 eV": 0.87, "0 to 1.5 eV": 0.77}, "shares_at_the_fermi_level_percent": {"Pt 5d": 47, "Pd 4d": 41, "V 3d": 6, "the rest": 7}, "states_at_the_fermi_level_per_eV_per_atom_of_its_element": {"V 3d": 0.77, "Pd 4d": 1.1, "Pt 5d": 1.06}}, "structure": {"cell": {"a": 3.866, "b": 11.727, "c": 7.86}, "sites": [["V", "2a", 0, 0, 0], ["Pd", "2d", 0, 0, 0.5], ["Pd", "4i", 0, 0.3361, 0], ["Pd", "4j", 0, 0.3346, 0.5], ["Pt", "4l", 0, 0.5, 0.2366], ["Pt", "8n", 0, 0.1644, 0.2453]], "relaxed_in": "r²SCAN", "starting_structure": "a guess, made by putting other elements into another crystal's structure, and relaxing or resizing it with learned potentials"}, "ground_state": {"method": "r²SCAN", "program": "our DFT code", "energy_above_hull_meV_per_atom": 0, "magnetic_order": "none"}, "notes_on_the_results": {"notes": ["Within 1.5 eV of the Fermi level the density of states, per eV and atom and averaged over about 0.1 eV, is highest (1.46) at −1.15 eV. Within 1.5 eV of the Fermi level it is lowest (0.33) at the upper end of that range."]}, "run_times": {"this_property": ["Our DFT code, r²SCAN single point with density of states (12 atoms, 500 k-points, 2,916-point k-mesh for the density of states): 68 s on 16 vCPUs (AMD EPYC)."]}}